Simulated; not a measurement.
{"material": "P4/nmm SnO(001) on P-3m1 Bi₄GeTe₇(0001)", "family": "junctions of semiconductors and insulators", "design": {"substrate": "Bi4GeTe7", "film": "SnO", "fit": 1}, "method": "Our DFT code. r²SCAN+rVV10 with PAW at 480 eV and a dipole correction, on two stoichiometric slabs that meet at one interface, in vacuum. A metal's slab is about 12 Å thick, and another's about 18 to 22 Å, or less in the densest crystals. The learned potential PET-MAD, with D3, thins the strained film, relaxes each slab's far face, and searches the placings of a few stored endings. It moves a magnetic metal, and some other magnets, only as a whole, and those thin as a usual metal does. For up to three pairs of endings, DFT then relaxes up to 6 Å on each side of the interface, with the rest of the film rigid, and the same atoms of each slab alone. The values are those of the pair with the highest work of separation less the cost of its two cuts, which is the potential's less what the bare slabs gain in DFT. Band edges are the unstrained bulk crystals' in HSE06, plus spin–orbit shifts from r²SCAN in VASP where an element is as heavy as Cu (in a magnet, only with Se, Br, Te or I). They are lined up by the atoms' potentials in each slab's middle, and followed to the interface along any field there. Where a metal's carriers enter r²SCAN's own bands, they are read just behind the relaxed atoms. The crystals were relaxed once beforehand in VASP's r²SCAN+rVV10, and PET-MAD ranked their faces.", "check_against_measurements": {"summary": "The valence offsets were compared with published measurements on 103 pairs, whatever face was measured, and the conduction offsets on 40, many of them derived from measured gaps. They were 0.91 and 0.93 eV off (root mean square). Half of the valence offsets were within 0.38 eV, but 19 missed by over 1 eV, and the worst by 3.9 eV. Sorted afterwards, those with a face that is said to be made neutral by a partly filled plane, or with a warning of a field, did no better than predicting no change, and those with a gap of over 6 eV were about 1.2 eV off. The work and the dipole are unchecked. About a fifth of the library was added after this comparison: most of its magnets, ordered alloys and semimetals, every crystal of over 24 atoms, and those with Pr, Nd or a noble gas.", "properties": {"valence offset": {"bar": "missed, with a mean error in a change of 0.92 eV, against a bar of 0.35 and 1.76 for predicting no change", "least_change_taken_as_resolved": "0.95 eV"}, "conduction offset": {"bar": "missed, with a mean error in a change of 0.70 eV, against a bar of 0.35 and 1.42 for predicting no change", "least_change_taken_as_resolved": "0.95 eV"}}}, "no_result": "The band edges of bulk Bi₄GeTe₇ couldn't be calculated, so no DFT was run on the interface. The electrons did not reach self-consistency.", "run_times": ["r²SCAN+rVV10 potentials and edges of a bulk crystal in our DFT code, 2 runs (4 to 12 atoms): 7 s each on 16 vCPUs (AMD EPYC, Intel Xeon).", "HSE06 band edges of a bulk crystal in our DFT code, 2 runs (4 to 12 atoms): 8 to 29 s each on 16 vCPUs (AMD EPYC).", "structure search with the learned potential PET-MAD and D3 (180 atoms): 364 s on 16 vCPUs (AMD EPYC)."]}